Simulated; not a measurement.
{"formula": "Ca2Pd6P", "space_group": "R-3m", "property": "Bader charges", "method": {"name": "r²SCAN, with Bader's analysis of the density", "program": "our DFT code", "known_error": "In our tests on over 100 crystals, our DFT code's and VASP's mean charges of an element differed by 0.01 e in the median, and by about 0.3 e at most, in perchlorates, where our DFT code's match a calculation with all the electrons."}, "notes": ["A Bader charge is not an oxidation state: in a salt it's usually smaller, and in an alloy it also counts how the atoms share the space.", "Our own script averages the atoms' charges, and gives any maximum of the density on a bond between two like atoms of a non-metal or metalloid to those atoms.", "Electrons between the atoms, as in an electride, count as an atom's unless the density has a maximum there."], "structure": {"cell": {"a": 5.856, "c": 15.741}, "sites": [["Ca", "6c", 0, 0, 0.2605], ["Pd", "18h", 0.161, 0.839, 0.5717], ["P", "3a", 0, 0, 0]], "relaxed_in": "r²SCAN", "starting_structure": "a guess, made by putting other elements into another crystal's structure, and relaxing or resizing it with learned potentials"}, "values": {"mean_charges_e": {"Ca": 1.4, "Pd": -0.46, "P": -0.02}, "mean_basin_volumes_Å3": {"Ca": 12.4, "Pd": 19.7, "P": 13.0}}, "ground_state": {"method": "r²SCAN", "program": "our DFT code", "energy_above_hull_meV_per_atom": 0, "magnetic_order": "none"}, "run_times": {"this_property": ["Our DFT code, r²SCAN single point with Bader charges (9 atoms, 9×9×9 k-mesh): 24 s on 4 vCPUs (AMD EPYC)."]}}